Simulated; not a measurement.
{"series": "Adsorption of the chlorosilanes on bare bixbyite Y₂O₃(111), beyond DFT", "what_changes": "the number of Cl", "about": "These values are gathered from the members' own records, and the series may have further members that aren't given here. A pair of members is compared in the methods that have both. The methods disagree on it if two put it in opposite orders, each by more than any stated margin, and it's otherwise too close to tell if one is within that margin. Signs are counted likewise. A percentage is null where the mean size is within the margin. Agreement between methods doesn't show that they're right.", "quantities": [{"quantity": "adsorption energy, in eV", "methods_and_checks": ["Plane-wave PAW DFT, with one adsorbate in a periodic slab's cell. A learned potential proposed the poses, r²SCAN+rVV10 relaxed the best, and the other functionals took its lowest structure, which they relaxed again on metals and left as it was elsewhere, so another form may be lower in them. Each value is for the lowest structure found in which the adsorbate stays whole, counted from the clean slab and the free adsorbate, and is negative for binding. A member that reacted in every start, or in effect in its lowest structure, is missing. Reactions weren't searched for and no barrier was calculated, so a member with no remark on a lower product may be only metastable too. Members can also differ in their cell, as each one's coverage shows, and unlike surfaces in their slab's thickness and in how fully they're ended. The methods beyond DFT are single points on r²SCAN+rVV10's structures. The RPA takes the whole slab and PBEsol's orbitals, and rSE adds renormalised single excitations. A CCSD(T)-corrected value is RPA+rSE's on the slab, or failing that r²SCAN+rVV10's, plus CCSD(T)'s difference from it on a capped cluster."], "members": [{"member": "SiH4", "note": "0.5 per nm²; Si bonded to the surface's O at 1.80 Å; in r²SCAN+rVV10 its class is unchecked against measurements; in RPA+rSE its class is unchecked against measurements", "RPA+rSE": -0.69, "RPA": -0.6, "r²SCAN+rVV10": -0.82, "rev-vdW-DF2": -0.61, "RPBE-D3": -0.49, "HSE06-D3": -0.98, "ωB97M-V": -0.81}, {"member": "SiCl4", "note": "0.5 per nm²; Cl bonded to the surface's Y at 3.07 Å; the search also met a lower product of a reaction, at -4.10 eV in r²SCAN+rVV10; in r²SCAN+rVV10 its class is unchecked against measurements; in RPA+rSE its class is unchecked against measurements", "RPA+rSE": -0.81, "RPA": -0.59, "r²SCAN+rVV10": -0.77, "rev-vdW-DF2": -0.64, "RPBE-D3": -0.56, "HSE06-D3": -0.96, "ωB97M-V": -0.81}], "agreement": {"margin": 0.05, "all methods": {"on_each_member's_sign": {"agree": 2, "disagree": 0}, "on_each_pair's_order": {"agree": 0, "disagree": 0, "too_close_to_tell": 1}}, "RPA against RPA+rSE": {"on_each_member's_sign": {"agree": 2, "disagree": 0}, "on_each_pair's_order": {"agree": 0, "disagree": 0, "too_close_to_tell": 1}, "mean_difference": 0.155, "mean_absolute_difference_as_percent_of_the_mean_size": 20.7, "mean_absolute_difference_in_changes_between_members_as_percent_of_their_mean_size": 108.3}, "r²SCAN+rVV10 against RPA+rSE": {"on_each_member's_sign": {"agree": 2, "disagree": 0}, "on_each_pair's_order": {"agree": 0, "disagree": 0, "too_close_to_tell": 1}, "mean_difference": -0.045, "mean_absolute_difference_as_percent_of_the_mean_size": 11.3, "mean_absolute_difference_in_changes_between_members_as_percent_of_their_mean_size": 141.7}, "rev-vdW-DF2 against RPA+rSE": {"on_each_member's_sign": {"agree": 2, "disagree": 0}, "on_each_pair's_order": {"agree": 0, "disagree": 0, "too_close_to_tell": 1}, "mean_difference": 0.125, "mean_absolute_difference_as_percent_of_the_mean_size": 16.7, "mean_absolute_difference_in_changes_between_members_as_percent_of_their_mean_size": 75.0}, "RPBE-D3 against RPA+rSE": {"on_each_member's_sign": {"agree": 2, "disagree": 0}, "on_each_pair's_order": {"agree": 1, "disagree": 0}, "mean_difference": 0.225, "mean_absolute_difference_as_percent_of_the_mean_size": 30.0, "mean_absolute_difference_in_changes_between_members_as_percent_of_their_mean_size": 41.7}, "HSE06-D3 against RPA+rSE": {"on_each_member's_sign": {"agree": 2, "disagree": 0}, "on_each_pair's_order": {"agree": 0, "disagree": 0, "too_close_to_tell": 1}, "mean_difference": -0.22, "mean_absolute_difference_as_percent_of_the_mean_size": 29.3, "mean_absolute_difference_in_changes_between_members_as_percent_of_their_mean_size": 116.7}, "ωB97M-V against RPA+rSE": {"on_each_member's_sign": {"agree": 2, "disagree": 0}, "on_each_pair's_order": {"agree": 0, "disagree": 0, "too_close_to_tell": 1}, "mean_difference": -0.06, "mean_absolute_difference_as_percent_of_the_mean_size": 8.0, "mean_absolute_difference_in_changes_between_members_as_percent_of_their_mean_size": 100.0}}}]}